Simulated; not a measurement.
{"material": "P-1 HfZrO₄(110) [baddeleyite (110)] on I4/mmm Sr₄P₂O(101)", "family": "junctions of semiconductors and insulators", "design": {"substrate": "Sr4P2O", "film": "HfZrO4", "fit": 1}, "method": "One abrupt interface between two stoichiometric slabs in vacuum, at 0 K, with the film strained to the substrate. Indices are on the axes of each space group's standard setting. Each crystal was relaxed beforehand in r²SCAN+rVV10 in VASP. The learned potential PET-MAD ranked its faces and endings, and with D3 chose the arrangement, and but for magnetic metals and some other magnets set the film's thinning and inner displacements and each slab's far face, which DFT holds as they are. r²SCAN+rVV10 in our DFT code (PAW, 480 eV, dipole correction) relaxed up to 6 Å on each side of the interface, and the same atoms of each slab alone, for up to three pairs of endings. The values are those of the pair with the highest work of separation less the cost of its two cuts, which is the potential's less what the bare slabs gain in DFT. Band edges are those of the unstrained bulk crystals in HSE06, plus any spin–orbit shift from r²SCAN in VASP, lined up by the atoms' potentials in each slab's middle, and followed to the interface along any field there.", "check_against_measurements": {"summary": "The valence offsets were compared with published measurements on 103 pairs, whatever face was measured, and the conduction offsets on 40, many of them derived from measured gaps. They were 0.91 and 0.93 eV off (root mean square). Half of the valence offsets were within 0.38 eV, but 19 missed by over 1 eV, and the worst by 3.9 eV. Sorted afterwards, those with a face that is said to be made neutral by a partly filled plane, or with a warning of a field, did no better than predicting no change, and those with a gap of over 6 eV were about 1.2 eV off. The work and the dipole are unchecked. About a fifth of the library was added after this comparison: most of its magnets, ordered alloys and semimetals, every crystal of over 24 atoms, and those with Pr, Nd or a noble gas.", "properties": {"valence offset": {"bar": "missed, with a mean error in a change of 0.92 eV, against a bar of 0.35 and 1.76 for predicting no change", "least_change_taken_as_resolved": "0.95 eV"}, "conduction offset": {"bar": "missed, with a mean error in a change of 0.70 eV, against a bar of 0.35 and 1.42 for predicting no change", "least_change_taken_as_resolved": "0.95 eV"}}}, "known_limit": "Our DFT code often warns that a k-mesh, which is shifted off Γ, lacks the crystal's symmetry. For 107 bulk crystals with that warning, the HSE06 gaps were within 0.1 eV of VASP's. Its effect on the slabs is untested.", "warnings": ["HfZrO₄ is a small ordered cell, which stands for a crystal whose mixed atoms are usually disordered. Its gap and band edges may differ from a random one's by a few tenths of an eV.", "Nothing tests how far the two crystals would react in time, or whether this interface could be grown. Other faces, endings or oxygen contents can give very different values."], "caution": "Some of these results are doubtful; see the notes after them.", "substrate": {"formula": "Sr4P2O", "space_group": "I4/mmm", "lattice_lengths_A": [4.796, 4.796, 15.947], "face": "(101)", "cells_in_the_ending": 1, "outer_planes_before_relaxing": "SrO, Sr at 0.8 Å, P at 1.7 Å, Sr at 2.3 Å", "on_the_relaxed_bare_face": "each element's outermost atom lies at a depth of 0.0 Å for Sr, 0.1 Å for O and 1.9 Å for P", "hse06_gap_eV": 1.91, "r2scan_rvv10_gap_without_spin_orbit_coupling_eV": 1.52, "spin_orbit_coupling_included": true, "bare_ionisation_energy_eV": 2.76, "bare_electron_affinity_eV": 0.86}, "film": {"formula": "HfZrO4", "space_group": "P-1", "lattice_lengths_A": [5.118, 5.194, 5.295], "face": "(110)", "cells_in_the_ending": 1, "outer_planes_before_relaxing": "ZrO₃, Hf at 0.5 Å, O at 0.8 Å, O at 1.5 Å", "on_the_relaxed_bare_face": "each element's outermost atom lies at a depth of 0.0 Å for O, 0.4 Å for Zr and 0.5 Å for Hf", "note": "The lattice lengths are the unstrained crystal's, and the bare levels the strained film's.", "hse06_gap_eV": 5.37, "r2scan_rvv10_gap_without_spin_orbit_coupling_eV": 4.29, "spin_orbit_coupling_included": true, "bare_ionisation_energy_eV": 7.08, "bare_electron_affinity_eV": 1.71}, "fit": "2 cells of HfZrO₄(110) on 2 of Sr₄P₂O(101), with [1-1-1] along [1-1-1], in 79.9 Å² and 190 atoms; the film is strained by +4.0% and +0.2% in the plane and −1.3% along its normal", "values": {"valence_offset_eV": -2.68, "conduction_offset_eV": 0.79, "work_of_separation_J_per_m2": 1.49, "shortest_distance_across_A": 1.98, "interface_dipole_eV": 1.64, "alignment": "straddling (type I), with the lower conduction edge in Sr₄P₂O and the higher valence edge in Sr₄P₂O"}, "standard_errors": {}, "definitions": {"valence_offset_eV": "The film's valence edge less the substrate's.", "conduction_offset_eV": "The film's conduction edge less the substrate's.", "work_of_separation_J_per_m2": "The energy to part the interface into two relaxed slabs, with the film still strained.", "shortest_distance_across_A": "The shortest distance between an atom of the substrate and one of the film.", "interface_dipole_eV": "How far joining raises the film's levels against the substrate's, from where a common vacuum level puts them."}, "search": ["the learned potential PET-MAD, with D3's dispersion, relaxed 32 placings of 2 pairs of endings, and has a work of separation of 1.54 J/m² for this one", "Sr₄P₂O ends, before relaxing and in one cell of its face, in SrO, Sr at 0.8 Å, P at 1.7 Å, Sr at 2.3 Å", "HfZrO₄ ends, before relaxing and in one cell of its face, in ZrO₃, Hf at 0.5 Å, O at 0.8 Å, O at 1.5 Å", "HfZrO₄'s indices are on its ordered cell's axes, and its (110) is the (110) face of its parent baddeleyite"], "other_endings": ["in the same DFT with Sr₄P₂O ending in Sr, P at 0.9 Å, Sr at 1.5 Å, P at 2.1 Å, which ranks 0.19 J/m² behind: valence offset −2.94 eV, conduction offset +0.52 eV, dipole +1.05 eV and work of separation 1.30 J/m², with a bare ionisation energy of 3.08 eV for Sr₄P₂O and O–Sr nearest across (its joined cell's furthest atom, of Sr, moved 1.68 Å; less sure, for a field in a slab, a rearranged joined cell and the start of a reaction or of mixing)"], "bonding": "shortest distance across 1.98 Å (Hf–O, the film's atom first); contacts within 1.17 times their covalent radii and 0.7 Å of both atoms' shortest: Hf–O 1.3 per nm² at 1.98 Å, Zr–O 1.3 per nm² at 2.07 Å, O–Sr 7.5 per nm² at 2.32–2.70 Å, Zr–P 1.3 per nm² at 3.08 Å", "structure": {"cell_A": [[2.398, 8.326, 0.0], [-9.592, 0.0, 0.0], [0.0, 0.0, 53.76]], "symbols": "Sr P Sr P Sr Sr O Sr P Sr P Sr Sr O Sr P Sr P Sr Sr O Sr P Sr P Sr Sr O Sr P Sr P Sr Sr O Sr P Sr P Sr Sr O Sr P Sr P Sr Sr O Sr P Sr P Sr Sr O Sr P Sr P Sr Sr O Sr P Sr P Sr Sr O O O O Zr Hf O O Hf Zr O O O O O O Zr Hf O O Hf Zr O O O O O O Zr Hf O O Hf Zr O O O O O O Zr Hf O O Hf Zr O O O O O O Zr Hf O O Hf Zr O O O O O O Zr Hf O O Hf Zr O O O O O O Zr Hf O O Hf Zr O O O O O O Zr Hf O O Hf Zr O O O O O O Zr Hf O O Hf Zr O O O O O O Zr Hf O O Hf Zr O O O", "substrate_atoms": 70, "positions_from_the_learned_potential_A": [[-2.41, 1.21, 7.08], [-2.4, 3.92, 7.76], [-4.79, 5.81, 7.71], [-2.41, 8.24, 8.52], [-4.8, 2.81, 9.67], [-2.4, 5.56, 10.26], [-4.8, 5.59, 10.2], [-4.8, 8.11, 11.02], [-2.4, 2.77, 11.94], [-4.8, 4.83, 12.56], [-2.4, 6.9, 13.18], [-4.8, 1.47, 14.05], [-2.4, 4.14, 14.86], [-4.8, 4.14, 14.86], [-4.8, 6.82, 15.66], [-2.4, 1.39, 16.53], [-4.8, 3.45, 17.15], [-2.4, 5.52, 17.77], [-4.8, 0.09, 18.65], [-2.4, 2.76, 19.45], [-4.8, 2.76, 19.45], [-4.8, 5.44, 20.25], [-2.4, 0.01, 21.13], [-4.8, 2.07, 21.75], [-2.4, 4.14, 22.37], [-2.4, 7.04, 23.24], [-2.4, 1.35, 24.21], [-4.77, 1.36, 24.05], [-4.84, 4.12, 24.63], [-4.75, 6.93, 25.55], [-4.92, 1.08, 26.54], [-2.35, 2.9, 27.3], [-2.81, 6.13, 28.1], [-2.05, 0.07, 28.5], [-5.55, 0.34, 28.66], [-7.21, 1.21, 7.08], [-7.19, 3.92, 7.76], [0.0, 5.81, 7.71], [-7.21, 8.24, 8.52], [-0.0, 2.81, 9.67], [-7.19, 5.56, 10.26], [-0.0, 5.59, 10.2], [-0.0, 8.11, 11.02], [-7.19, 2.77, 11.94], [-0.0, 4.83, 12.56], [-7.19, 6.9, 13.18], [0.0, 1.47, 14.05], [-7.19, 4.14, 14.86], [-0.0, 4.14, 14.86], [-0.0, 6.82, 15.66], [-7.19, 1.39, 16.53], [-0.0, 3.45, 17.15], [-7.19, 5.52, 17.77], [0.0, 0.09, 18.65], [-7.19, 2.76, 19.45], [0.0, 2.76, 19.45], [-0.0, 5.44, 20.25], [-7.19, 0.01, 21.13], [-0.0, 2.07, 21.75], [-7.19, 4.14, 22.37], [-7.19, 7.04, 23.24], [-7.18, 1.37, 23.89], [-0.03, 1.16, 24.0], [-0.18, 4.13, 25.09], [-0.01, 7.01, 25.85], [-9.32, 0.59, 26.27], [-7.26, 3.04, 26.28], [-6.95, 5.6, 27.55], [-7.71, 1.68, 28.81], [-6.79, 7.87, 28.63], [-1.08, 6.39, 46.68], [0.64, 4.51, 46.63], [-1.38, 0.24, 46.54], [-1.4, 4.3, 46.3], [1.04, 6.56, 46.17], [-2.84, 2.76, 46.4], [-4.11, 7.01, 45.17], [-2.07, 7.37, 45.11], [-5.5, 5.47, 44.99], [-2.1, 5.19, 44.73], [-7.61, 5.31, 44.65], [0.1, 7.3, 44.52], [-4.44, 4.88, 43.19], [-2.6, 2.86, 43.11], [-2.33, 7.07, 43.02], [1.31, 6.74, 42.86], [-2.2, 4.91, 42.69], [-0.2, 5.3, 42.52], [-7.35, 5.26, 41.68], [-5.36, 5.69, 41.44], [0.77, 3.85, 41.27], [0.82, 7.7, 41.16], [-1.37, 3.6, 41.04], [-3.14, 5.71, 40.99], [-1.63, 7.36, 39.61], [0.19, 5.31, 39.56], [-5.6, 5.37, 39.43], [-1.95, 5.05, 39.33], [0.59, 7.38, 39.15], [-3.42, 3.65, 38.92], [-0.96, 3.58, 38.1], [1.02, 4.01, 37.86], [-2.44, 2.17, 37.69], [-2.38, 6.01, 37.59], [1.42, 6.08, 37.46], [-0.35, 8.19, 37.41], [-4.84, 5.68, 36.03], [-3.02, 3.63, 35.98], [0.79, 3.69, 35.85], [0.84, 7.54, 35.75], [-2.62, 5.69, 35.58], [-0.64, 6.13, 35.34], [-7.78, 6.09, 34.48], [-2.2, 2.34, 34.31], [0.32, 4.66, 34.18], [-2.05, 0.18, 34.01], [-1.81, 4.38, 33.88], [-3.57, 6.5, 33.82], [-2.06, 8.13, 32.47], [-0.31, 6.04, 32.44], [-2.35, 2.07, 32.26], [-2.42, 5.86, 32.15], [0.07, 8.2, 32.02], [-3.84, 4.39, 31.74], [-1.46, 4.45, 30.63], [0.56, 4.81, 30.9], [-2.98, 2.94, 30.57], [-2.91, 6.77, 30.46], [0.79, 6.85, 30.36], [-3.23, 0.79, 30.36], [-7.07, 2.23, 46.68], [-5.35, 0.35, 46.63], [-4.98, 4.4, 46.54], [-7.4, 0.14, 46.3], [-4.95, 2.39, 46.17], [-6.44, 6.93, 46.4], [-0.52, 2.85, 45.17], [-8.07, 3.21, 45.11], [-1.91, 1.31, 44.99], [-8.1, 1.03, 44.73], [-4.01, 1.14, 44.65], [-5.9, 3.14, 44.52], [-0.84, 0.71, 43.19], [-6.2, 7.02, 43.11], [-8.32, 2.91, 43.02], [-4.69, 2.57, 42.86], [-8.19, 0.74, 42.69], [-6.19, 1.14, 42.52], [-3.75, 1.09, 41.68], [-1.76, 1.53, 41.44], [-2.82, 8.01, 41.27], [-5.17, 3.53, 41.16], [-4.96, 7.76, 41.04], [-9.13, 1.54, 40.99], [-7.63, 3.2, 39.61], [-5.81, 1.15, 39.56], [-2.0, 1.21, 39.43], [-7.94, 0.89, 39.33], [-5.41, 3.21, 39.15], [-7.02, 7.81, 38.92], [-4.56, 7.74, 38.1], [-2.58, 8.17, 37.86], [-6.03, 6.33, 37.69], [-8.38, 1.85, 37.59], [-4.57, 1.91, 37.46], [-6.35, 4.03, 37.41], [-1.25, 1.52, 36.03], [-6.62, 7.79, 35.98], [-2.81, 7.86, 35.85], [-5.16, 3.37, 35.75], [-8.62, 1.53, 35.58], [-6.63, 1.97, 35.34], [-4.19, 1.91, 34.49], [-5.78, 6.46, 34.27], [-5.67, 0.49, 34.12], [-5.6, 4.32, 33.97], [-7.8, 0.22, 33.85], [0.03, 2.36, 33.83], [-8.03, 4.06, 32.52], [-6.31, 1.95, 32.41], [-5.94, 6.15, 32.22], [-8.38, 1.73, 32.21], [-5.86, 4.02, 31.9], [-0.32, 0.27, 31.76], [-7.47, 0.29, 30.82], [-5.36, 0.54, 30.64], [-6.65, 7.18, 30.6], [0.72, 2.77, 30.52], [-5.05, 2.7, 30.35], [-6.98, 5.01, 30.15]], "relaxed_positions_A": [[-2.41, 1.21, 7.08], [-2.4, 3.92, 7.76], [-4.79, 5.81, 7.71], [-2.41, 8.24, 8.52], [-4.8, 2.81, 9.67], [-2.4, 5.56, 10.26], [-4.8, 5.59, 10.2], [-4.8, 8.11, 11.02], [-2.4, 2.77, 11.94], [-4.8, 4.83, 12.56], [-2.4, 6.9, 13.18], [-4.8, 1.47, 14.05], [-2.4, 4.14, 14.86], [-4.8, 4.14, 14.86], [-4.8, 6.82, 15.66], [-2.4, 1.39, 16.53], [-4.8, 3.45, 17.15], [-2.4, 5.52, 17.77], [-4.8, 0.09, 18.65], [-2.4, 2.76, 19.45], [-4.8, 2.76, 19.45], [-4.8, 5.44, 20.25], [-2.4, 0.01, 21.13], [-4.8, 2.07, 21.75], [-2.4, 4.14, 22.37], [-2.4, 7.04, 23.24], [-2.41, 1.33, 24.11], [-4.77, 1.44, 24.09], [-4.88, 4.13, 24.57], [-4.76, 6.95, 25.57], [-4.88, 1.14, 26.57], [-2.34, 2.91, 27.54], [-2.78, 6.13, 28.03], [-2.06, 0.02, 28.52], [-5.53, 0.32, 28.67], [-7.21, 1.21, 7.08], [-7.19, 3.92, 7.76], [0.0, 5.81, 7.71], [-7.21, 8.24, 8.52], [-0.0, 2.81, 9.67], [-7.19, 5.56, 10.26], [-0.0, 5.59, 10.2], [-0.0, 8.11, 11.02], [-7.19, 2.77, 11.94], [0.0, 4.83, 12.56], [-7.19, 6.9, 13.18], [0.0, 1.47, 14.05], [-7.19, 4.14, 14.86], [0.0, 4.14, 14.86], [0.0, 6.82, 15.66], [-7.19, 1.39, 16.53], [0.0, 3.45, 17.15], [-7.19, 5.52, 17.77], [0.0, 0.09, 18.65], [-7.19, 2.76, 19.45], [0.0, 2.76, 19.45], [0.0, 5.44, 20.25], [-7.19, 0.01, 21.13], [0.0, 2.07, 21.75], [-7.19, 4.14, 22.37], [-7.19, 7.04, 23.24], [-7.17, 1.34, 23.91], [-0.03, 1.19, 24.03], [-0.11, 4.15, 24.99], [-0.01, 7.04, 25.86], [-9.36, 0.61, 26.29], [-7.26, 3.02, 26.32], [-6.91, 5.59, 27.55], [-7.7, 1.64, 28.82], [-6.8, 7.86, 28.66], [-1.08, 6.38, 46.7], [0.63, 4.5, 46.65], [-1.39, 0.23, 46.56], [-1.41, 4.29, 46.32], [1.04, 6.54, 46.19], [-2.85, 2.75, 46.42], [-4.12, 7.0, 45.19], [-2.08, 7.36, 45.13], [-5.51, 5.46, 45.01], [-2.11, 5.18, 44.75], [-7.62, 5.29, 44.67], [0.09, 7.29, 44.54], [-4.44, 4.87, 43.21], [-2.61, 2.85, 43.13], [-2.34, 7.06, 43.04], [1.3, 6.72, 42.88], [-2.21, 4.9, 42.71], [-0.2, 5.29, 42.55], [-7.35, 5.25, 41.7], [-5.37, 5.68, 41.46], [0.76, 3.84, 41.29], [0.82, 7.68, 41.19], [-1.37, 3.58, 41.06], [-3.15, 5.7, 41.01], [-1.64, 7.35, 39.63], [0.18, 5.3, 39.58], [-5.6, 5.36, 39.45], [-1.96, 5.04, 39.35], [0.58, 7.36, 39.17], [-3.43, 3.63, 38.94], [-0.97, 3.56, 38.12], [1.01, 4.0, 37.89], [-2.44, 2.16, 37.71], [-2.39, 6.0, 37.61], [1.41, 6.07, 37.48], [-0.36, 8.18, 37.43], [-4.85, 5.67, 36.05], [-3.03, 3.62, 36.0], [0.78, 3.68, 35.87], [0.83, 7.53, 35.77], [-2.63, 5.68, 35.6], [-0.65, 6.12, 35.37], [-7.78, 6.06, 34.52], [-2.21, 2.32, 34.31], [0.32, 4.65, 34.18], [-2.04, 0.16, 34.04], [-1.81, 4.37, 33.91], [-3.57, 6.49, 33.85], [-2.06, 8.1, 32.49], [-0.29, 6.03, 32.48], [-2.37, 2.04, 32.29], [-2.41, 5.83, 32.15], [0.07, 8.18, 32.04], [-3.86, 4.39, 31.73], [-1.44, 4.4, 30.74], [0.57, 4.79, 30.92], [-3.0, 2.91, 30.55], [-2.84, 6.74, 30.44], [0.8, 6.83, 30.4], [-3.23, 0.77, 30.38], [-7.08, 2.22, 46.7], [-5.36, 0.34, 46.65], [-4.99, 4.39, 46.56], [-7.41, 0.13, 46.32], [-4.96, 2.38, 46.19], [-6.45, 6.91, 46.42], [-0.52, 2.83, 45.19], [-8.08, 3.2, 45.13], [-1.91, 1.29, 45.01], [-8.1, 1.02, 44.75], [-4.02, 1.13, 44.67], [-5.9, 3.13, 44.54], [-0.85, 0.7, 43.21], [-6.21, 7.01, 43.13], [-8.33, 2.89, 43.04], [-4.7, 2.56, 42.88], [-8.2, 0.73, 42.71], [-6.2, 1.12, 42.55], [-3.76, 1.08, 41.7], [-1.77, 1.52, 41.46], [-2.83, 8.0, 41.29], [-5.18, 3.52, 41.19], [-4.97, 7.75, 41.06], [-9.14, 1.53, 41.01], [-7.64, 3.19, 39.63], [-5.82, 1.14, 39.58], [-2.01, 1.2, 39.45], [-7.95, 0.88, 39.35], [-5.42, 3.2, 39.17], [-7.03, 7.8, 38.94], [-4.57, 7.73, 38.12], [-2.58, 8.16, 37.89], [-6.04, 6.32, 37.71], [-8.39, 1.84, 37.61], [-4.58, 1.9, 37.48], [-6.36, 4.01, 37.43], [-1.25, 1.51, 36.05], [-6.63, 7.78, 36.0], [-2.82, 7.84, 35.87], [-5.17, 3.36, 35.77], [-8.62, 1.52, 35.6], [-6.64, 1.95, 35.37], [-4.19, 1.88, 34.53], [-5.78, 6.44, 34.28], [-5.67, 0.48, 34.12], [-5.59, 4.29, 33.99], [-7.81, 0.2, 33.89], [0.03, 2.34, 33.86], [-8.04, 4.05, 32.55], [-6.31, 1.94, 32.47], [-5.95, 6.13, 32.26], [-8.37, 1.71, 32.22], [-5.86, 4.0, 31.91], [-0.31, 0.26, 31.79], [-7.46, 0.25, 30.85], [-5.35, 0.49, 30.64], [-6.65, 7.17, 30.62], [0.77, 2.75, 30.54], [-5.07, 2.66, 30.38], [-6.95, 5.0, 30.18]], "largest_force_eV_per_A": 0.07}, "notes_on_the_results": {"warnings": ["The joined cell has rearranged, moving an atom of Sr in Sr₄P₂O by 1.7 Å, and another search could end elsewhere.", "The crystals have begun to react or mix, and the values include that. These atoms have lost at least half of their shortest bonds to their own crystal, and are bonded to the other: 1 Sr of Sr₄P₂O (from O to O)."]}, "run_times": ["structure search with the learned potential PET-MAD and D3 (190 atoms): 482 s on 16 vCPUs (AMD EPYC).", "r²SCAN+rVV10 potentials and edges of a bulk crystal in our DFT code, 2 runs (7 to 12 atoms): 6 s each on 16 vCPUs (AMD EPYC).", "HSE06 band edges of a bulk crystal in our DFT code, 2 runs (7 to 12 atoms): 9 s each on 16 vCPUs (AMD EPYC).", "r²SCAN+rVV10 relaxation of a slab in our DFT code, 5 runs (70 to 190 atoms): 51 to 1,067 s each on 16 vCPUs (AMD EPYC, Intel Xeon).", "r²SCAN+rVV10 single point of a slab in our DFT code, 5 runs (70 to 190 atoms): 44 to 371 s each on 16 vCPUs (AMD EPYC, Intel Xeon)."]}